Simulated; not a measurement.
{"reaction": "Ta((CH3)3CN)(N(CH3)2)3 + AlCl3 → Ta((CH3)3CN)(N(CH3)2)2Cl + Al(N(CH3)2)Cl2", "what": "Exchange of ligands in the gas: N(CH3)2 on Ta changes places with Cl on the Al of AlCl3.", "abbreviations": {"(CH3)3CN": "tert-butylimido, bound by N"}, "about": "One reaction of two uncharged molecules in the gas. The first is a precursor for atomic layer or chemical vapour deposition, a fragment of one or the product of its earlier exchanges, and the other a co-reactant, etchant, by-product or radical that it may meet. Such reactions run where doses overlap, and are only analogues of those on a surface. The reaction was listed by rule, so the same pair may react faster in another way, and its molecules may never have been made. Each is taken as a monomer, though some, such as BH3 and many of Al's, dimerise. Formulas show which atoms are joined, and no multiple bonds.", "method": {"program": "PySCF 2.15.1, in Gaussian basis sets with density fitting. Elements beyond Kr have scalar-relativistic core potentials, and lighter ones no relativity.", "search": "The learned potential OrbMol-v2 searched each molecule's shapes, conformers and spins. It sought the path from random guesses with the bonds half made, and by drawing the free molecules together, and followed each saddle down on both sides. Isomers of one complex are taken to interconvert freely.", "structures": "The lowest few forms of each molecule and the lowest path's saddles were relaxed in ωB97X-D3(BJ), in def2-TZVP with def2-SVP on C and H. So were that path's intermediates, and the reactants' complex and the deepest one where the potential binds them by over 34 kJ/mol, in one whole spin. That functional also gave the harmonic vibrations (by finite differences), the dipoles, the Mayer bond orders and the Hirshfeld charges, whose free atoms are spherical, spin-restricted Hartree–Fock ones.", "energies": "Single points on those structures in def2-TZVPD, with no counterpoise correction. ωB97M-V is the main method, and each molecule has the spin that is lowest in it. Open shells are unrestricted, and so is a singlet saddle, pair's complex or molecule with a partly filled d shell, where ωB97X-D3(BJ) finds that lower. Those states were tested for stability only in that functional, from which the others start. The d⁰ molecules of Cr, Ru and Os were tested too, unless a doubt says otherwise, but are taken as open shells only where all four functionals prefer that by 8 kJ/mol or more, since exact exchange favours it. Other singlet molecules are restricted and untested. r²SCAN has no exact exchange, and usually puts barriers too low. Spin–orbit coupling is left out, but for the levels of free O, OH and halogen atoms, which are from separate first-order PBE0 runs in our DFT code.", "thermal_terms": "Ideal gases at 1 bar, of rigid rotors with unscaled harmonic vibrations, each in one conformer. The entropy of modes under about 100 cm⁻¹ is damped by Grimme's formula. All the methods share these terms."}, "known_errors": ["Against measurements on small molecules, ωB97M-V missed three of our five marks. Its reaction enthalpies are off by 7 kJ/mol on average (8%) in 27 cases with no transition metal, which passed, and by 20 (24%) in 14 with one, which missed. Its 16 rates of abstraction are off threefold on average, which passed. Its 12 other rates are off twentyfold, and their changes between like cases by 106%, which missed. The worst are its only two of transition metals: Ti(NMe2)4 with NH3 is ten million times too slow, for no known reason, and Fe(CO)4 with H2, which changes spin, 20,000 times too fast. Its 20 activation energies are off by 7 kJ/mol (42%), which missed. In that order CCSD(T), which lacks that Ti case, is off by 6%, 16%, elevenfold, eightfold and 21%. Four more cases have no calculated rate. Nearly all the rates are of silanes and germanes, and none is of Mo, W, Ru, Rh or Ir, nor of an exchange between centres, a silylation, an addition to an oxo or a transfer of O.", "In 47 random cases with a rate, most of them small, a separate search from other random starts gave one over ten times higher in 1 (2%), by 300,000 times, and over ten times lower in 2.", "DFT refines only the potential's lowest saddle for a stage, unless that fails. "], "molecules": {"Ta((CH3)3CN)(N(CH3)2)3": {"spin": "singlet", "reacting_bonds": ["Ta–N 2.00 Å, order 1.06"], "charges_e": ["Ta +0.67"], "dipole_D": 1.52, "symmetry_number": 3}, "AlCl3": {"spin": "singlet", "reacting_bonds": ["Al–Cl 2.07 Å, order 1.27"], "charges_e": ["Al +0.54"], "dipole_D": 0.0, "symmetry_number": 6}, "Ta((CH3)3CN)(N(CH3)2)2Cl": {"spin": "singlet", "reacting_bonds": ["Ta–Cl 2.35 Å, order 1.00"], "charges_e": ["Ta +0.64"], "dipole_D": 2.96, "symmetry_number": 1}, "Al(N(CH3)2)Cl2": {"spin": "singlet", "reacting_bonds": ["Al–N 1.75 Å, order 1.25"], "charges_e": ["Al +0.55"], "dipole_D": 2.37, "symmetry_number": 2}}, "reaction_enthalpy_at_298_K_kJ_mol": {"ωB97M-V": -40.8, "PW6B95-D3(BJ)": -42.3, "PBE0-D3(BJ)": -43.0, "r²SCAN-D4": -43.7, "range": "2.9 kJ/mol, 7% of their mean size", "signs": "agree"}, "of_which_zero_point_kJ_mol": 3.6, "reaction_entropy_at_298_K_J_mol_K": 13.2, "ωB97M-V_reaction_free_energy_at_1_bar_kJ_mol": {"100 °C": -45.7, "200 °C": -47.0, "300 °C": -48.3, "400 °C": -49.5}, "paths": [{"whole_spin": "singlet", "tries": 124, "path": "The lowest found, which DFT didn't confirm whole, so it has no rate. A lower one may exist.", "stages": [{"no_saddle_in_DFT": "The potential has one between the reactants' complex and an intermediate with both the old and the new bonds. Its run crashed, or ran out of time or memory."}, {"no_barrier": "On the potential the free products can fall together into an intermediate with both the old and the new bonds with no barrier. ωB97X-D3(BJ) single points at 24 places on that approach, from +6 to -187 kJ/mol over those molecules in their lowest spins, show none over 4 kJ/mol, though one between two of them wouldn't show, and that functional and basis tend to bind more than ωB97M-V does."}], "lowest_complexes_found": [{"what": "the products' complex", "enthalpy_over_the_free_reactants_at_298_K_kJ_mol": {"ωB97M-V": -257.3, "PW6B95-D3(BJ)": -256.0, "PBE0-D3(BJ)": -251.6, "r²SCAN-D4": -244.8, "range": "12.5 kJ/mol, 5% of their mean size", "signs": "agree"}, "entropy_at_298_K_J_mol_K": -219.0, "parting": ["Ta–N 2.28 Å, order 0.49", "Al–Cl 4.77 Å, order 0.00"], "forming": ["Ta–Cl 2.38 Å, order 0.98", "Al–N 1.89 Å, order 0.75"], "other_bonds_between_the_two": ["N–Al 1.90 Å, order 0.72"], "charge_on_the_first_reactants_atoms_e": 0.29}, {"what": "the reactants' complex", "enthalpy_over_the_free_reactants_at_298_K_kJ_mol": {"ωB97M-V": -208.4, "PW6B95-D3(BJ)": -212.9, "PBE0-D3(BJ)": -207.8, "r²SCAN-D4": -205.4, "range": "7.5 kJ/mol, 4% of their mean size", "signs": "agree"}, "entropy_at_298_K_J_mol_K": -200.5, "parting": ["Ta–N 1.97 Å, order 1.24", "Al–Cl 2.20 Å, order 0.80"], "forming": ["Ta–Cl 2.72 Å, order 0.39", "Al–N 4.00 Å, order 0.00"], "other_bonds_between_the_two": ["N–Al 1.85 Å, order 0.87"], "charge_on_the_first_reactants_atoms_e": 0.27}, {"what": "an intermediate with both the old and the new bonds", "enthalpy_over_the_free_reactants_at_298_K_kJ_mol": {"ωB97M-V": -193.4, "PW6B95-D3(BJ)": -196.3, "PBE0-D3(BJ)": -193.2, "r²SCAN-D4": -188.8, "range": "7.5 kJ/mol, 4% of their mean size", "signs": "agree"}, "entropy_at_298_K_J_mol_K": -197.8, "parting": ["Ta–N 2.24 Å, order 0.50", "Al–Cl 2.18 Å, order 0.87"], "forming": ["Ta–Cl 2.72 Å, order 0.36", "Al–N 1.89 Å, order 0.76"], "charge_on_the_first_reactants_atoms_e": 0.17}]}], "notes_on_the_results": {"doubts": ["At 100 °C and 1 bar a complex's free energy in ωB97M-V is 130 kJ/mol under both the free reactants' and the products'. So once collisions have cooled it the pair can be held there."]}, "run_times": ["search over shapes, conformers and spins, with the learned potential OrbMol-v2, 2 runs (34 to 42 atoms): 184 to 234 s each on 16 vCPUs (AMD EPYC).", "ωB97X-D3(BJ) relaxations and vibrations, and single points in four functionals, in PySCF (42 atoms): 6,239 s on 32 vCPUs (AMD EPYC).", "search over shapes, conformers and spins, with the learned potential OrbMol-v2, 2 runs (4 to 12 atoms): 13 to 36 s each on 4 vCPUs (AMD EPYC).", "ωB97X-D3(BJ) relaxations and vibrations, and single points in four functionals, in PySCF (4 atoms): 68 s on 4 vCPUs (AMD EPYC).", "ωB97X-D3(BJ) relaxations and vibrations, and single points in four functionals, in PySCF (34 atoms): 4,824 s on 16 vCPUs (AMD EPYC).", "ωB97X-D3(BJ) relaxations and vibrations, and single points in four functionals, in PySCF (12 atoms): 352 s on 8 vCPUs (AMD EPYC).", "search for a reaction's path, with the learned potential OrbMol-v2 (46 atoms): 2,899 s on 16 vCPUs (AMD EPYC).", "a saddle search in PySCF, with no result as it passed its time limit: 60,004 s on 32 vCPUs (AMD EPYC).", "a saddle search in PySCF, with no result as it passed its time limit: 60,004 s on 60 vCPUs (AMD EPYC).", "ωB97X-D3(BJ) single points along a path, in PySCF (46 atoms): 2,617 s on 32 vCPUs (AMD EPYC).", "ωB97X-D3(BJ) relaxation of a complex, its vibrations, and single points in four functionals, in PySCF, 3 runs (46 atoms): 19,336 to 22,313 s each on 32 vCPUs (AMD EPYC, Intel Xeon)."]}